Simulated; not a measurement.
{"capacitor": "A film of wurtzite AlN (0001), 8 cation planes thick, at the polar bulk's lattice, between Ni-ended NiSi₂(001) electrodes, polarised upwards, with one N vacancy in the outermost layer at the top face", "model": "It's a periodic stack at 0 K, which starts as one domain with abrupt, coherent interfaces, though the search may move their outermost anions. One slab of the electrode joins the film's top to the next image's bottom, which shorts the capacitor. The cell's area is 74.9 Å², each plane has 9 of the film's cations, and the electrodes are strained onto it. Unless a change is named, the film starts stoichiometric, in whole bilayers. Polarisation is counted from the flat, layered form's, so it points to the metal-polar face.", "method": "Plane-wave PAW DFT in VASP 6.6.1 at 520 eV, with 3 irreducible k-points, Gaussian smearing of 0.15 eV and no spin. For each face the learned potential PET-MAD proposed structures, from a basin-hopping search of the registry and the outermost atoms' places, at one orientation of the electrode. Where it found several low ones, they were ranked by three DFT steps each, in a film of 6 cation planes whose middle was held as in the bulk. The whole stack's atoms and its third cell vector were then relaxed in r²SCAN+rVV10, with PET-MAD proposing the steps. Every other method is a single point on that structure. In that relaxed stack PET-MAD tried 9 anions to take. After three DFT steps its best starts had 0.00 eV, 0.12 eV, 0.01 eV (from the unrelaxed site) and 0.10 eV over the one that was relaxed in r²SCAN+rVV10, as a neutral cell. The defect repeats every 75 Å² (1.3×10¹⁴ cm⁻²), with its nearest image 5.4 Å away. A defect can trade electrons with the electrodes, and a charged one is then a sheet of charge, which can cost more than a dilute one would. The N goes to N₂ at 0 K, with no zero-point energy or correction of the molecule's binding. Where atoms took each other's sites, the defect is given where it ended. The emptied site is carried with the cation planes beside it. The bands' shifts are those of the electrostatic potential at the cations. A barrier is the distance from the Fermi level to the film's band edge, extrapolated to its outermost cations along the straight line of the electrostatic potential at its middle's atoms, whose slope is the field. In a polar (001) fluorite that line is fitted with a tail from each face, which falls to 31% a plane, so its field is the one that the middle would have without the faces' distortions. r²SCAN+rVV10's edges are those of a crystal that repeats the film's middle, on a Γ-centred mesh and without spin–orbit coupling. A layer's offset is null where it lacks a fifth or more of the bulk's anions.", "known_errors": "These energies have no measured values to be checked against. Faces of nearly the same energy can have very different barriers, and the search can miss a lower one. Between HfO₂, Hf₀.₅Zr₀.₅O₂ and ZrO₂ on one electrode, beyond the usual shift between those films, 30% of the barriers differed by over 0.25 eV (14% of their mean), and the worst by 2.5 eV, which can reverse the change on switching. So such a difference may come from the face that was found, and not from the film or electrode.", "numerical_checks": "The relaxation took 5 DFT points, and left a largest force of 0.028 eV/Å. A single point with spin ended with no moment over 0.05 µB.", "doubts": ["Some of these results are doubtful; see the notes after them."], "the_film's_bulk": {"lattice": "stress-free", "atoms_in_its_cell": 4, "that_cell's_r²SCAN+rVV10_edges_A": [3.101, 3.101, 4.968], "angles_deg": [90.0, 90.0, 120.0], "gaps_eV": {"r²SCAN+rVV10": 4.93, "PBEsol": 4.22, "LDA": 4.32, "RPBE": 4.34, "TASK": 6.01, "HSE06": 5.67}, "the_polar_phase's_r²SCAN+rVV10_polarisation_across_the_film_uC_per_cm2": 135.2, "its_PBEsol_optical_permittivity": 4.7}, "the_electrodes": {"crystal": "fluorite-type NiSi₂", "face": "Ni-ended NiSi₂(001)", "r²SCAN+rVV10_bulk_a_b_c_A": [5.373, 5.373, 5.373], "principal_strains_to_fit_the_film_percent": [3.9, 0.0], "atomic_planes": 7, "atoms_in_its_first_plane": {"Ni": 5}}, "energy_to_make_it_eV": {"r²SCAN+rVV10": 3.6, "PBEsol": 3.17, "LDA": 3.61, "RPBE": 2.58, "the_methods_agree_in_sign": "yes", "PBEsol_on_a_finer_k-mesh": 3.17}, "without_the_defect": {"outcome": "It stays polar, with 98% of the bulk's polarisation across its middle.", "r²SCAN+rVV10_barriers_at_the_bottom_and_top_eV": {"for_electrons": [2.92, 2.19], "for_holes": [1.99, 2.71]}, "r²SCAN+rVV10_upward_field_MV_per_cm": -4.2}, "r²SCAN+rVV10_surroundings": {"the_emptied_site": {"height_above_the_bottom_cation_plane_A": 16.85, "its_nearest_atoms_before_A": "Al 1.90; Al 1.93; Al 1.93; Al 1.94; Ni 2.20", "and_after_A": "Al 1.94; Ni 2.03; Al 2.05; Al 2.10; Al 2.21"}, "electrons_that_the_electrode's_own_atoms_gain_at_the_bottom_and_top_by_Bader": [0.07, 1.26], "cation_planes_from_the_bottom": {"height_A": [0.0, 2.48, 4.96, 7.44, 9.91, 12.39, 14.87, 17.46], "cations'_offset_above_their_layer's_anions_A": [0.54, 0.57, 0.57, 0.57, 0.57, 0.57, 0.57, 0.68], "that_offset_in_the_bulk_A": [0.59, 0.59, 0.59, 0.59, 0.59, 0.59, 0.59, 0.59], "states_at_the_Fermi_level_per_eV_and_cation": [0.0041, 0.00049, 4.9e-05, 1.4e-05, 4.9e-05, 0.00056, 0.0041, 0.018], "cations'_mean_Bader_charge_e": [2.39, 2.4, 2.4, 2.4, 2.4, 2.4, 2.37, 2.22], "that_offset_without_the_defect_A": [0.55, 0.58, 0.58, 0.58, 0.58, 0.58, 0.58, 0.61], "the_defect's_shift_of_the_bands_against_the_Fermi_level_eV": [-0.06, -0.11, -0.17, -0.23, -0.29, -0.34, -0.33, -0.12]}}, "r²SCAN+rVV10_structure": {"formula": "N71Al72Ni20Si30", "cell_A": [[0.0, 5.371, 0.0], [-13.953, 2.685, 0.0], [-4.523, 1.856, 29.053]], "only_these_atoms_are_printed": "those within 4.5 Å of the defect", "the_emptied_site_x_y_z_A": [-3.04, 5.44, 16.85], "atoms_x_y_z_A": "N -1.48 0.90 14.27; N -3.04 3.57 14.27; N -4.60 0.90 14.28; N -13.89 6.27 14.29; N -6.14 3.59 14.30; Al -3.04 5.37 14.65; Al -1.48 2.68 14.86; Al -4.60 2.68 14.87; Al -13.90 2.68 14.90; Al -6.13 5.37 14.92; N -4.57 2.70 16.72; N -1.51 2.69 16.72; N -13.94 2.69 16.80; N -6.10 5.39 16.81; Al -3.03 3.56 17.36; Al -13.89 6.27 17.39; Al -6.12 3.60 17.42; Al -1.38 1.01 17.61; Al -4.73 1.04 17.64; Ni -3.07 5.25 18.88; Ni -0.20 2.42 19.39; Si -1.72 3.89 20.14; Si -4.44 3.92 20.16; Si -1.77 1.13 20.25; Si -4.38 1.12 20.28"}, "notes_on_the_results": {"doubts": ["In this stack, the bottom electrode's planes 1 and 2, counted from the film, rearranged, with atoms up to 1.1 Å (rms) from its crystal's sites.", "In the capacitor that it's compared with, the bottom electrode's planes 1 and 2, counted from the film, rearranged, with atoms up to 1.1 Å (rms) from its crystal's sites."]}, "run_times": ["r²SCAN+rVV10 relaxation of the film's bulk crystal in VASP (4 atoms): 126 s on 32 vCPUs (AMD EPYC).", "r²SCAN+rVV10, PBEsol, LDA, RPBE, TASK band edges of the film's bulk crystal in VASP (4 atoms): 22 s on 32 vCPUs (AMD EPYC).", "HSE06 band edges of the film's bulk crystal in VASP (4 atoms): 49 s on 32 vCPUs (AMD EPYC).", "r²SCAN+rVV10 Berry phases and PBEsol optical permittivity of the film's bulk crystal in VASP (4 atoms): 206 s on 32 vCPUs (Intel Xeon).", "r²SCAN+rVV10 relaxation of an electrode's bulk crystal in VASP (12 atoms): 1,356 s on 16 vCPUs (AMD EPYC).", "r²SCAN+rVV10 relaxation and single points of a molecule in VASP (2 atoms): 178 s on 16 vCPUs (AMD EPYC).", "search for an interface's structure with the learned potential PET-MAD, 2 runs (122 atoms): 665 to 709 s each on 32 vCPUs (AMD EPYC).", "first relaxation of a capacitor with the learned potential PET-MAD, 4 runs (158 to 194 atoms): 12 to 22 s each on 8 vCPUs (AMD EPYC, Intel Xeon).", "r²SCAN+rVV10 relaxation of a capacitor in VASP, with steps from PET-MAD, 9 runs (158 to 194 atoms): 1,115 to 3,127 s each on 32 vCPUs (AMD EPYC, Intel Xeon).", "search for a defect's site with the learned potential PET-MAD, 2 runs (194 atoms): 58 to 77 s each on 32 vCPUs (AMD EPYC, Intel Xeon).", "r²SCAN+rVV10 single point of a capacitor in VASP, with Bader charges by critic2, 2 runs (193 to 194 atoms): 1,147 to 1,309 s each on 32 vCPUs (AMD EPYC, Intel Xeon).", "PBEsol, LDA, RPBE single points of a capacitor in VASP, 2 runs (193 to 194 atoms): 966 to 1,373 s each on 32 vCPUs (AMD EPYC).", "PBEsol single point of a capacitor in VASP, 2 runs (193 to 194 atoms): 661 to 996 s each on 32 vCPUs (AMD EPYC).", "r²SCAN+rVV10 single point of a capacitor with spin in VASP, 2 runs (193 to 194 atoms): 1,720 to 1,835 s each on 32 vCPUs (AMD EPYC).", "single points of a capacitor in VASP, with no result: 1,432 s on 32 vCPUs (AMD EPYC).", "r²SCAN+rVV10 band edges and Berry phase of a crystal that repeats the film's middle in VASP (4 atoms): 48 s on 32 vCPUs (AMD EPYC)."]}